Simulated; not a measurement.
{"material": "P4/nmm LaSF(001) on P4/n SrBr₂(001)", "family": "junctions of semiconductors and insulators", "design": {"substrate": "SrBr2", "film": "LaSF", "fit": 1}, "method": "One abrupt interface between two stoichiometric slabs in vacuum, at 0 K, with the film strained to the substrate. Indices are on the axes of each space group's standard setting. Each crystal was relaxed beforehand in r²SCAN+rVV10 in VASP. The learned potential PET-MAD ranked its faces and endings, and with D3 chose the arrangement, and but for magnetic metals and some other magnets set the film's thinning and inner displacements and each slab's far face, which DFT holds as they are. r²SCAN+rVV10 in our DFT code (PAW, 480 eV, dipole correction) relaxed up to 6 Å on each side of the interface, and the same atoms of each slab alone, for up to three pairs of endings. The values are those of the pair with the highest work of separation less the cost of its two cuts, which is the potential's less what the bare slabs gain in DFT. Band edges are those of the unstrained bulk crystals in HSE06, plus any spin–orbit shift from r²SCAN in VASP, lined up by the atoms' potentials in each slab's middle, and followed to the interface along any field there.", "check_against_measurements": {"summary": "The valence offsets were compared with published measurements on 103 pairs, whatever face was measured, and the conduction offsets on 40, many of them derived from measured gaps. They were 0.91 and 0.93 eV off (root mean square). Half of the valence offsets were within 0.38 eV, but 19 missed by over 1 eV, and the worst by 3.9 eV. Sorted afterwards, those with a face that is said to be made neutral by a partly filled plane, or with a warning of a field, did no better than predicting no change, and those with a gap of over 6 eV were about 1.2 eV off. The work and the dipole are unchecked. About a fifth of the library was added after this comparison: most of its magnets, ordered alloys and semimetals, every crystal of over 24 atoms, and those with Pr, Nd or a noble gas.", "properties": {"valence offset": {"bar": "missed, with a mean error in a change of 0.92 eV, against a bar of 0.35 and 1.76 for predicting no change", "least_change_taken_as_resolved": "0.95 eV"}, "conduction offset": {"bar": "missed, with a mean error in a change of 0.70 eV, against a bar of 0.35 and 1.42 for predicting no change", "least_change_taken_as_resolved": "0.95 eV"}}}, "warnings": ["Only those faces of SrBr₂ that have small cells were tried, so it may have one of lower energy.", "Nothing tests how far the two crystals would react in time, or whether this interface could be grown. Other faces, endings or oxygen contents can give very different values."], "caution": "Some of these results are doubtful; see the notes after them.", "substrate": {"formula": "SrBr2", "space_group": "P4/n", "lattice_lengths_A": [11.598, 11.598, 7.085], "face": "(001)", "cells_in_the_ending": 1, "outer_planes_before_relaxing": "Br, Br₄ at 0.9 Å, Sr₄ at 1.8 Å, SrBr₄ at 2.7 Å (the cut goes through a plane of Br₂, and leaves it partly filled, with Br)", "on_the_relaxed_bare_face": "each element's outermost atom lies at a depth of 0.0 Å for Br and 1.8 Å for Sr", "hse06_gap_eV": 5.51, "r2scan_rvv10_gap_without_spin_orbit_coupling_eV": 5.03, "spin_orbit_coupling_included": true, "bare_ionisation_energy_eV": 7.25, "bare_electron_affinity_eV": 1.74}, "film": {"formula": "LaSF", "space_group": "P4/nmm", "lattice_lengths_A": [4.039, 4.039, 6.932], "face": "(001)", "cells_in_the_ending": 1, "outer_planes_before_relaxing": "S, La at 0.8 Å, F₂ at 2.4 Å", "on_the_relaxed_bare_face": "each element's outermost atom lies at a depth of 0.0 Å for S, 0.9 Å for La and 2.4 Å for F", "note": "The lattice lengths are the unstrained crystal's, and the bare levels the strained film's.", "hse06_gap_eV": 2.35, "r2scan_rvv10_gap_without_spin_orbit_coupling_eV": 1.82, "spin_orbit_coupling_included": true, "bare_ionisation_energy_eV": 6.94, "bare_electron_affinity_eV": 4.58}, "fit": "8 cells of LaSF(001) on 1 of SrBr₂(001), with [1-10] along [100], in 134.5 Å² and 234 atoms; the film is strained by +1.5% and +1.5% in the plane and −1.6% along its normal", "values": {"valence_offset_eV": 0.49, "conduction_offset_eV": -2.67, "work_of_separation_J_per_m2": 0.48, "shortest_distance_across_A": 2.79, "interface_dipole_eV": 0.17, "alignment": "straddling (type I), with the lower conduction edge in LaSF and the higher valence edge in LaSF"}, "standard_errors": {}, "definitions": {"valence_offset_eV": "The film's valence edge less the substrate's.", "conduction_offset_eV": "The film's conduction edge less the substrate's.", "work_of_separation_J_per_m2": "The energy to part the interface into two relaxed slabs, with the film still strained.", "shortest_distance_across_A": "The shortest distance between an atom of the substrate and one of the film.", "interface_dipole_eV": "How far joining raises the film's levels against the substrate's, from where a common vacuum level puts them."}, "search": ["the learned potential PET-MAD, with D3's dispersion, relaxed 32 placings, and has a work of separation of 0.51 J/m² for this one", "SrBr₂ ends, before relaxing and in one cell of its face, in Br, Br₄ at 0.9 Å, Sr₄ at 1.8 Å, SrBr₄ at 2.7 Å (the cut goes through a plane of Br₂, and leaves it partly filled, with Br)", "LaSF ends, before relaxing and in one cell of its face, in S, La at 0.8 Å, F₂ at 2.4 Å"], "other_endings": [], "bonding": "shortest distance across 2.79 Å (La–Br, the film's atom first); contacts within 1.17 times their covalent radii and 0.7 Å of both atoms' shortest: La–Br 3.7 per nm² at 2.79–3.17 Å, S–Sr 3.7 per nm² at 3.14–3.43 Å", "structure": {"cell_A": [[11.598, 0.0, 0.0], [0.0, 11.598, 0.0], [0.0, 0.0, 56.0]], "symbols": "Br Br Br Br Br Sr Sr Sr Sr Sr Br Br Br Br Br Br Br Br Br Br Sr Sr Sr Sr Sr Br Br Br Br Br Br Br Br Br Br Sr Sr Sr Sr Sr Br Br Br Br Br Br Br Br Br Br Sr Sr Sr Sr Sr Br Br Br Br Br Br Br Br Br Br Sr Sr Sr Sr Sr Br Br Br Br Br Br Br Br Br Br Sr Sr Sr Sr Sr Br Br Br Br Br S La F F La S S La F F La S S La F F La S S La F F La S S La F F La S S La F F La S S La F F La S S La F F La S S La F F La S S La F F La S S La F F La S S La F F La S S La F F La S S La F F La S S La F F La S S La F F La S S La F F La S S La F F La S S La F F La S S La F F La S S La F F La S S La F F La S S La F F La S S La F F La S", "substrate_atoms": 90, "positions_from_the_learned_potential_A": [[5.8, 5.8, 7.36], [9.19, 6.78, 8.58], [10.69, 3.17, 8.61], [2.41, 4.82, 8.58], [0.92, 8.43, 8.62], [9.74, 9.61, 9.55], [7.63, 4.19, 9.2], [1.85, 1.99, 9.54], [3.97, 7.41, 9.2], [11.6, 5.8, 10.15], [8.17, 1.0, 10.22], [4.79, 2.44, 10.28], [3.43, 10.6, 10.22], [6.81, 9.16, 10.28], [5.8, 5.8, 11.05], [0.0, 11.6, 10.91], [9.15, 4.77, 11.88], [0.99, 3.41, 12.04], [2.44, 6.83, 11.88], [10.6, 8.19, 12.04], [5.8, 0.0, 12.01], [7.64, 7.52, 12.83], [9.84, 1.86, 12.78], [3.95, 4.09, 12.83], [1.76, 9.74, 12.78], [8.25, 10.51, 13.67], [6.89, 2.45, 13.67], [3.35, 1.09, 13.67], [4.71, 9.15, 13.67], [5.8, 5.8, 14.57], [0.0, 0.0, 14.57], [9.15, 6.89, 15.47], [10.51, 3.35, 15.47], [2.45, 4.71, 15.47], [1.09, 8.25, 15.47], [9.72, 9.88, 16.35], [7.52, 3.92, 16.35], [1.88, 1.72, 16.35], [4.08, 7.68, 16.35], [0.0, 5.8, 17.11], [8.21, 1.02, 17.36], [4.78, 2.41, 17.36], [3.39, 10.58, 17.36], [6.82, 9.18, 17.36], [5.8, 5.8, 18.11], [0.0, 0.0, 18.11], [9.18, 4.78, 18.87], [1.02, 3.39, 18.87], [2.41, 6.82, 18.87], [10.58, 8.21, 18.87], [5.8, 0.0, 19.12], [7.68, 7.52, 19.88], [9.88, 1.88, 19.88], [3.92, 4.08, 19.88], [1.72, 9.72, 19.88], [8.25, 10.51, 20.75], [6.89, 2.45, 20.75], [3.35, 1.09, 20.75], [4.71, 9.15, 20.75], [5.8, 5.8, 21.66], [0.0, 0.0, 21.66], [9.15, 6.89, 22.56], [10.51, 3.35, 22.56], [2.45, 4.71, 22.56], [1.09, 8.25, 22.56], [9.68, 10.08, 23.44], [7.53, 4.07, 23.53], [1.87, 1.67, 23.49], [4.12, 7.68, 23.46], [11.59, 5.77, 24.09], [8.26, 1.26, 24.58], [4.69, 2.55, 24.48], [3.48, 10.58, 24.4], [6.91, 9.35, 24.49], [5.86, 5.96, 25.45], [0.06, 11.58, 25.43], [9.21, 4.82, 26.13], [1.01, 3.42, 25.99], [2.39, 6.81, 26.0], [10.46, 8.13, 25.48], [5.81, 0.21, 26.22], [7.94, 7.79, 27.06], [10.06, 2.05, 27.19], [3.76, 4.19, 27.04], [2.15, 9.63, 27.06], [8.38, 11.3, 27.86], [6.28, 2.9, 27.8], [3.1, 0.76, 27.75], [5.28, 9.1, 27.73], [11.18, 9.2, 28.3], [2.84, 0.3, 48.64], [5.74, 0.3, 47.77], [4.29, 1.75, 46.18], [4.28, 10.44, 46.18], [2.83, 0.29, 44.6], [5.73, 0.3, 43.81], [2.83, 0.3, 41.71], [5.73, 0.3, 40.91], [4.28, 1.74, 39.35], [4.28, 10.44, 39.35], [2.83, 0.3, 37.78], [5.73, 0.3, 36.99], [2.83, 0.3, 34.89], [5.73, 0.29, 34.01], [4.23, 1.82, 32.47], [4.22, 10.42, 32.52], [2.81, 0.36, 30.83], [5.72, 0.28, 30.27], [8.64, 0.3, 48.64], [11.54, 0.3, 47.77], [10.09, 1.75, 46.18], [10.08, 10.44, 46.18], [8.63, 0.29, 44.6], [11.53, 0.3, 43.81], [8.63, 0.3, 41.71], [11.53, 0.3, 40.91], [10.08, 1.74, 39.35], [10.08, 10.44, 39.35], [8.63, 0.3, 37.78], [11.53, 0.3, 36.99], [8.63, 0.3, 34.89], [11.53, 0.3, 34.09], [10.09, 1.73, 32.55], [10.05, 10.45, 32.4], [8.64, 0.32, 30.88], [11.52, 0.67, 29.91], [11.53, 9.0, 48.64], [2.84, 9.0, 47.77], [1.39, 10.44, 46.18], [1.38, 7.54, 46.18], [11.53, 8.99, 44.6], [2.83, 8.99, 43.81], [11.53, 8.99, 41.71], [2.83, 8.99, 40.91], [1.38, 10.44, 39.35], [1.38, 7.54, 39.35], [11.53, 8.99, 37.78], [2.83, 8.99, 36.99], [11.53, 8.99, 34.89], [2.84, 9.02, 34.1], [1.33, 10.53, 32.46], [1.4, 7.54, 32.56], [11.53, 8.92, 31.04], [2.73, 9.02, 30.06], [2.84, 6.1, 48.64], [5.74, 6.1, 47.77], [4.29, 7.54, 46.18], [4.28, 4.64, 46.18], [2.83, 6.09, 44.6], [5.73, 6.09, 43.81], [2.83, 6.09, 41.71], [5.73, 6.1, 40.91], [4.28, 7.54, 39.35], [4.28, 4.64, 39.35], [2.83, 6.09, 37.78], [5.73, 6.09, 36.99], [2.83, 6.09, 34.89], [5.72, 6.08, 34.1], [4.28, 7.54, 32.49], [4.31, 4.66, 32.5], [2.84, 6.11, 30.99], [5.68, 6.03, 29.92], [5.74, 9.0, 48.64], [8.64, 9.0, 47.77], [7.19, 10.44, 46.18], [7.18, 7.54, 46.18], [5.73, 8.99, 44.6], [8.63, 8.99, 43.81], [5.73, 8.99, 41.71], [8.63, 8.99, 40.91], [7.18, 10.44, 39.35], [7.18, 7.54, 39.35], [5.73, 8.99, 37.78], [8.63, 8.99, 36.99], [5.73, 8.99, 34.89], [8.6, 8.99, 34.1], [7.23, 10.38, 32.5], [7.12, 7.46, 32.55], [5.68, 8.97, 30.87], [8.41, 8.65, 30.04], [8.64, 6.1, 48.64], [11.54, 6.1, 47.77], [10.09, 7.54, 46.18], [10.08, 4.64, 46.18], [8.63, 6.09, 44.6], [11.53, 6.09, 43.81], [8.63, 6.09, 41.71], [11.53, 6.1, 40.91], [10.08, 7.54, 39.35], [10.08, 4.64, 39.35], [8.63, 6.09, 37.78], [11.53, 6.09, 36.99], [8.63, 6.09, 34.89], [11.53, 6.09, 34.14], [10.05, 7.52, 32.55], [10.07, 4.63, 32.59], [8.62, 6.02, 31.03], [11.54, 6.03, 30.14], [11.53, 3.2, 48.64], [2.84, 3.2, 47.77], [1.39, 4.64, 46.18], [1.38, 1.74, 46.18], [11.53, 3.19, 44.6], [2.83, 3.19, 43.81], [11.53, 3.2, 41.71], [2.83, 3.2, 40.91], [1.38, 4.64, 39.35], [1.38, 1.75, 39.35], [11.53, 3.19, 37.78], [2.83, 3.19, 36.99], [11.53, 3.2, 34.89], [2.87, 3.2, 34.11], [1.45, 4.65, 32.57], [1.45, 1.79, 32.49], [11.57, 3.26, 31.04], [2.88, 3.44, 29.92], [5.74, 3.2, 48.64], [8.64, 3.2, 47.77], [7.19, 4.64, 46.18], [7.18, 1.74, 46.18], [5.73, 3.19, 44.6], [8.63, 3.19, 43.81], [5.73, 3.2, 41.71], [8.63, 3.2, 40.91], [7.18, 4.64, 39.35], [7.18, 1.75, 39.35], [5.73, 3.19, 37.78], [8.63, 3.19, 36.99], [5.73, 3.2, 34.89], [8.62, 3.17, 34.12], [7.18, 4.59, 32.47], [7.24, 1.78, 32.48], [5.75, 3.2, 30.83], [8.85, 3.18, 29.99]], "relaxed_positions_A": [[5.8, 5.8, 7.36], [9.19, 6.78, 8.58], [10.69, 3.17, 8.61], [2.41, 4.82, 8.58], [0.92, 8.43, 8.62], [9.74, 9.61, 9.55], [7.63, 4.19, 9.2], [1.85, 1.99, 9.54], [3.97, 7.41, 9.2], [11.6, 5.8, 10.15], [8.17, 1.0, 10.22], [4.79, 2.44, 10.28], [3.43, 10.6, 10.22], [6.81, 9.16, 10.28], [5.8, 5.8, 11.05], [0.0, 11.6, 10.91], [9.15, 4.77, 11.88], [0.99, 3.41, 12.04], [2.44, 6.83, 11.88], [10.6, 8.19, 12.04], [5.8, 0.0, 12.01], [7.64, 7.52, 12.83], [9.84, 1.86, 12.78], [3.95, 4.09, 12.83], [1.76, 9.74, 12.78], [8.25, 10.51, 13.67], [6.89, 2.45, 13.67], [3.35, 1.09, 13.67], [4.71, 9.15, 13.67], [5.8, 5.8, 14.57], [0.0, 0.0, 14.57], [9.15, 6.89, 15.47], [10.51, 3.35, 15.47], [2.45, 4.71, 15.47], [1.09, 8.25, 15.47], [9.72, 9.88, 16.35], [7.52, 3.92, 16.35], [1.88, 1.72, 16.35], [4.08, 7.68, 16.35], [0.0, 5.8, 17.11], [8.21, 1.02, 17.36], [4.78, 2.41, 17.36], [3.39, 10.58, 17.36], [6.82, 9.18, 17.36], [5.8, 5.8, 18.11], [0.0, 0.0, 18.11], [9.18, 4.78, 18.87], [1.02, 3.39, 18.87], [2.41, 6.82, 18.87], [10.58, 8.21, 18.87], [5.8, 0.0, 19.12], [7.68, 7.52, 19.88], [9.88, 1.88, 19.88], [3.92, 4.08, 19.88], [1.72, 9.72, 19.88], [8.25, 10.51, 20.75], [6.89, 2.45, 20.75], [3.35, 1.09, 20.75], [4.71, 9.15, 20.75], [5.8, 5.8, 21.66], [0.0, 0.0, 21.66], [9.15, 6.89, 22.56], [10.51, 3.35, 22.56], [2.45, 4.71, 22.56], [1.09, 8.25, 22.56], [9.68, 10.09, 23.43], [7.53, 4.08, 23.53], [1.86, 1.67, 23.48], [4.12, 7.68, 23.45], [11.59, 5.76, 24.08], [8.27, 1.27, 24.58], [4.69, 2.55, 24.48], [3.48, 10.57, 24.4], [6.91, 9.36, 24.5], [5.87, 5.97, 25.47], [0.06, 11.58, 25.44], [9.22, 4.84, 26.14], [1.01, 3.42, 25.97], [2.39, 6.8, 26.0], [10.47, 8.13, 25.45], [5.81, 0.21, 26.22], [7.97, 7.84, 27.06], [10.05, 2.05, 27.18], [3.76, 4.16, 27.03], [2.15, 9.63, 27.05], [8.38, 11.29, 27.84], [6.29, 2.89, 27.8], [3.1, 0.77, 27.74], [5.28, 9.1, 27.74], [11.18, 9.18, 28.29], [2.83, 0.3, 48.62], [5.73, 0.29, 47.75], [4.28, 1.74, 46.17], [4.28, 10.44, 46.17], [2.83, 0.29, 44.59], [5.73, 0.29, 43.79], [2.83, 0.29, 41.69], [5.73, 0.29, 40.9], [4.28, 1.74, 39.33], [4.28, 10.44, 39.33], [2.83, 0.29, 37.77], [5.73, 0.29, 36.97], [2.83, 0.29, 34.87], [5.72, 0.29, 33.97], [4.23, 1.82, 32.46], [4.22, 10.42, 32.52], [2.81, 0.36, 30.83], [5.72, 0.28, 30.29], [8.63, 0.3, 48.62], [11.53, 0.29, 47.75], [10.08, 1.74, 46.17], [10.08, 10.44, 46.17], [8.63, 0.29, 44.59], [11.53, 0.29, 43.79], [8.63, 0.29, 41.69], [11.53, 0.29, 40.9], [10.08, 1.74, 39.33], [10.08, 10.44, 39.33], [8.63, 0.29, 37.77], [11.53, 0.29, 36.97], [8.63, 0.29, 34.87], [11.53, 0.3, 34.07], [10.08, 1.72, 32.55], [10.05, 10.45, 32.41], [8.64, 0.31, 30.88], [11.52, 0.63, 29.93], [11.53, 9.0, 48.62], [2.83, 8.99, 47.75], [1.38, 10.44, 46.17], [1.38, 7.54, 46.17], [11.53, 8.99, 44.59], [2.83, 8.99, 43.79], [11.53, 8.99, 41.69], [2.83, 8.99, 40.9], [1.38, 10.44, 39.33], [1.38, 7.54, 39.33], [11.53, 8.99, 37.77], [2.83, 8.99, 36.97], [11.53, 8.99, 34.87], [2.84, 9.02, 34.08], [1.33, 10.52, 32.46], [1.4, 7.54, 32.56], [11.52, 8.92, 31.04], [2.73, 9.02, 30.08], [2.83, 6.1, 48.62], [5.73, 6.09, 47.75], [4.28, 7.54, 46.17], [4.28, 4.64, 46.17], [2.83, 6.09, 44.59], [5.73, 6.09, 43.79], [2.83, 6.09, 41.69], [5.73, 6.09, 40.9], [4.28, 7.54, 39.33], [4.28, 4.64, 39.33], [2.83, 6.09, 37.77], [5.73, 6.09, 36.97], [2.83, 6.09, 34.87], [5.72, 6.08, 34.08], [4.28, 7.55, 32.49], [4.31, 4.66, 32.51], [2.83, 6.11, 31.01], [5.69, 6.04, 29.95], [5.73, 9.0, 48.62], [8.63, 8.99, 47.75], [7.18, 10.44, 46.17], [7.18, 7.54, 46.17], [5.73, 8.99, 44.59], [8.63, 8.99, 43.79], [5.73, 8.99, 41.69], [8.63, 8.99, 40.9], [7.18, 10.44, 39.33], [7.18, 7.54, 39.33], [5.73, 8.99, 37.77], [8.63, 8.99, 36.97], [5.73, 8.99, 34.87], [8.59, 8.98, 34.08], [7.23, 10.38, 32.5], [7.11, 7.47, 32.56], [5.68, 8.97, 30.88], [8.44, 8.68, 30.08], [8.63, 6.1, 48.62], [11.53, 6.09, 47.75], [10.08, 7.54, 46.17], [10.08, 4.64, 46.17], [8.63, 6.09, 44.59], [11.53, 6.09, 43.79], [8.63, 6.09, 41.69], [11.53, 6.09, 40.9], [10.08, 7.54, 39.33], [10.08, 4.64, 39.33], [8.63, 6.09, 37.77], [11.53, 6.09, 36.97], [8.63, 6.09, 34.87], [11.53, 6.09, 34.11], [10.04, 7.53, 32.56], [10.06, 4.62, 32.6], [8.62, 6.03, 31.05], [11.54, 6.04, 30.18], [11.53, 3.2, 48.62], [2.83, 3.19, 47.75], [1.38, 4.64, 46.17], [1.38, 1.74, 46.17], [11.53, 3.19, 44.59], [2.83, 3.19, 43.79], [11.53, 3.19, 41.69], [2.83, 3.19, 40.9], [1.38, 4.64, 39.33], [1.38, 1.74, 39.33], [11.53, 3.19, 37.77], [2.83, 3.19, 36.97], [11.53, 3.19, 34.87], [2.86, 3.19, 34.09], [1.45, 4.64, 32.58], [1.45, 1.77, 32.49], [11.56, 3.25, 31.07], [2.87, 3.42, 29.95], [5.73, 3.2, 48.62], [8.63, 3.19, 47.75], [7.18, 4.64, 46.17], [7.18, 1.74, 46.17], [5.73, 3.19, 44.59], [8.63, 3.19, 43.79], [5.73, 3.19, 41.69], [8.63, 3.19, 40.9], [7.18, 4.64, 39.33], [7.18, 1.74, 39.33], [5.73, 3.19, 37.77], [8.63, 3.19, 36.97], [5.73, 3.19, 34.87], [8.62, 3.16, 34.1], [7.17, 4.59, 32.47], [7.24, 1.78, 32.48], [5.75, 3.2, 30.84], [8.82, 3.18, 30.02]], "largest_force_eV_per_A": 0.06}, "notes_on_the_results": {"warnings": ["SrBr₂'s bare levels, and so the dipole, are those of its partly filled plane, and may be far from a real surface's. So may the line-up, where the crystals hardly bond.", "The joined cell has rearranged, moving an atom of Br in SrBr₂ by 2.5 Å, and another search could end elsewhere."]}, "run_times": ["structure search with the learned potential PET-MAD and D3 (234 atoms): 435 s on 16 vCPUs (AMD EPYC).", "r²SCAN+rVV10 potentials and edges of a bulk crystal in our DFT code, 2 runs (6 to 30 atoms): 9 to 19 s each on 16 vCPUs (Intel Xeon).", "HSE06 band edges of a bulk crystal in our DFT code (30 atoms): 23 s on 60 vCPUs (AMD EPYC).", "HSE06 band edges of a bulk crystal in our DFT code (6 atoms): 19 s on 16 vCPUs (Intel Xeon).", "r²SCAN+rVV10 relaxation of a slab in our DFT code, 3 runs (90 to 234 atoms): 98 to 574 s each on 16 vCPUs (Intel Xeon).", "r²SCAN+rVV10 single point of a slab in our DFT code, 3 runs (90 to 234 atoms): 48 to 316 s each on 16 vCPUs (Intel Xeon)."]}